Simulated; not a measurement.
{"formula": "Ba2Ru3O9", "space_group": "I23", "property": "phonon spectrum", "method": {"name": "harmonic phonons by finite displacements in r²SCAN", "program": "Our DFT code for the forces and phonopy 4.13 for the interpolation, with our own scripts for the force constants and sums", "known_error": "In our tests of r²SCAN, 11 of 136 crystals with a measured structure had an imaginary mode, and in 7 crystals whose lowest mode was at 20i to 73i cm⁻¹, VASP's lay within 9 cm⁻¹ of it."}, "notes": ["The force constants are from frozen waves at 3 distinct wavevectors, on a superlattice that is at least 16 Å across.", "The electrons are smeared by 0.15 eV, which weakens any anomaly that comes from the Fermi surface.", "The zone's boundary is listed only where a wave doubles the cell.", "The k-points can move a metal's low modes far: in our tests a denser mesh raised one by half in one metal, and made a large imaginary one real in another.", "The spectrum is that of this magnetic state, and weak moments that the real metal lacks could hide an instability.", "The dispersion's lines are in the reciprocal axes of the conventional cell, and run from Γ up to the wave that doubles the primitive cell. A point with * is interpolated, which is least sure for the lowest branches, and can make a real mode imaginary. A mode with * that lies below the lowest calculated one may be the interpolation's own error.", "A negative frequency is an imaginary one.", "The remaining notes are on the crystal's structure and ground state.", "Without a U, r²SCAN can turn an insulating oxide or halide with moments into a metal.", "r²SCAN can give a metal moments that are too large, or that the real one lacks, and can choose the wrong order."], "caution": "Some of these results are doubtful; see the notes after them.", "structure": {"cell": {"a": 9.404}, "sites": [["Ba", "8c", 0.1881, 0.1881, 0.1881], ["Ru", "12e", 0.3495, 0.5, 0], ["O", "12d", 0.3515, 0, 0], ["O", "24f", 0.0156, 0.3507, 0.7066]], "relaxed_in": "r²SCAN", "starting_structure": "a guess, made by putting other elements into another crystal's structure, and relaxing or resizing it with learned potentials"}, "values": {"has_imaginary_modes": true, "most_imaginary_frequency_cm-1": -177, "most_imaginary_at": "N", "highest_frequency_cm-1": 689, "optical_frequencies_at_gamma_cm-1": [69, 69, 69, 72, 102, 102, 102, 108, 108, 116, 116, 116, 147, 147, 147, 169, 169, 169, 199, 199, 199, 208, 208, 208, 220, 220, 225, 236, 236, 236, 274, 278, 278, 278, 320, 320, 320, 332, 332, 332, 346, 346, 372, 372, 372, 383, 383, 383, 415, 415, 415, 424, 427, 427, 449, 449, 449, 478, 478, 478, 493, 493, 493, 525, 525, 556, 556, 556, 570, 573, 573, 573, 586, 586, 586, 606, 665, 665, 668, 668, 668], "frequencies_at_zone_boundary_cm-1": {"N": [-177, -175, 54, 60, 63, 67, 69, 74, 87, 93, 94, 102, 105, 106, 117, 122, 142, 153, 154, 161, 165, 179, 181, 189, 192, 200, 205, 205, 216, 221, 229, 234, 239, 274, 284, 297, 297, 307, 318, 319, 324, 332, 341, 341, 342, 344, 351, 373, 375, 384, 399, 400, 410, 412, 420, 421, 428, 429, 437, 439, 455, 458, 465, 472, 485, 491, 493, 498, 529, 532, 538, 553, 561, 571, 578, 586, 616, 622, 623, 633, 651, 668, 683, 685], "H": [59, 59, 59, 77, 85, 85, 85, 89, 89, 89, 102, 102, 108, 108, 108, 146, 146, 146, 173, 173, 173, 197, 197, 197, 204, 204, 208, 208, 208, 244, 244, 244, 248, 292, 292, 292, 301, 301, 315, 315, 315, 333, 333, 333, 354, 354, 354, 370, 397, 397, 397, 415, 415, 418, 418, 418, 441, 441, 441, 459, 479, 479, 479, 484, 484, 484, 521, 521, 548, 565, 565, 565, 576, 576, 576, 586, 586, 586, 631, 631, 670, 670, 670, 682]}, "dispersion_cm-1": {"(ζ, 0, 0)": {"ζ = 0": [0, 0, 0, 69, 69, 69, 72, 102, 102, 102, 108, 108, 116, 116, 116, 147, 147, 147, 169, 169, 169, 199, 199, 199, 208, 208, 208, 220, 220, 225, 236, 236, 236, 274, 278, 278, 278, 320, 320, 320, 332, 332, 332, 346, 346, 372, 372, 372, 383, 383, 383, 415, 415, 415, 424, 427, 427, 449, 449, 449, 478, 478, 478, 493, 493, 493, 525, 525, 556, 556, 556, 570, 573, 573, 573, 586, 586, 586, 606, 665, 665, 668, 668, 668], "ζ = 1/2*": [-172, 46, 52, 60, 67, 69, 72, 91, 92, 97, 98, 102, 107, 110, 117, 130, 133, 161, 164, 165, 171, 177, 190, 199, 199, 204, 206, 212, 216, 227, 232, 238, 243, 271, 284, 289, 302, 306, 317, 320, 325, 333, 333, 343, 345, 350, 362, 364, 387, 389, 394, 404, 409, 421, 423, 423, 427, 432, 439, 450, 465, 467, 473, 483, 487, 490, 494, 526, 533, 539, 555, 560, 570, 575, 581, 585, 585, 618, 618, 639, 664, 667, 670, 687], "ζ = 1": [59, 59, 59, 77, 85, 85, 85, 89, 89, 89, 102, 102, 108, 108, 108, 146, 146, 146, 173, 173, 173, 197, 197, 197, 204, 204, 208, 208, 208, 244, 244, 244, 248, 292, 292, 292, 301, 301, 315, 315, 315, 333, 333, 333, 354, 354, 354, 370, 397, 397, 397, 415, 415, 418, 418, 418, 441, 441, 441, 459, 479, 479, 479, 484, 484, 484, 521, 521, 548, 565, 565, 565, 576, 576, 576, 586, 586, 586, 631, 631, 670, 670, 670, 682]}, "(ζ, ζ, 0)": {"ζ = 0": [0, 0, 0, 69, 69, 69, 72, 102, 102, 102, 108, 108, 116, 116, 116, 147, 147, 147, 169, 169, 169, 199, 199, 199, 208, 208, 208, 220, 220, 225, 236, 236, 236, 274, 278, 278, 278, 320, 320, 320, 332, 332, 332, 346, 346, 372, 372, 372, 383, 383, 383, 415, 415, 415, 424, 427, 427, 449, 449, 449, 478, 478, 478, 493, 493, 493, 525, 525, 556, 556, 556, 570, 573, 573, 573, 586, 586, 586, 606, 665, 665, 668, 668, 668], "ζ = 1/4*": [-69, -37, 36, 61, 64, 67, 71, 79, 94, 97, 101, 102, 105, 107, 117, 128, 129, 153, 157, 162, 170, 181, 185, 200, 201, 203, 204, 206, 209, 222, 232, 236, 239, 273, 280, 290, 291, 311, 317, 324, 330, 333, 335, 340, 347, 358, 359, 372, 380, 384, 389, 409, 412, 416, 422, 426, 429, 435, 445, 451, 461, 464, 481, 485, 487, 489, 504, 509, 531, 542, 546, 559, 567, 572, 579, 585, 603, 608, 619, 642, 655, 668, 681, 685], "ζ = 1/2": [-177, -175, 54, 60, 63, 67, 69, 74, 87, 93, 94, 102, 105, 106, 117, 122, 142, 153, 154, 161, 165, 179, 181, 189, 192, 200, 205, 205, 216, 221, 229, 234, 239, 274, 284, 297, 297, 307, 318, 319, 324, 332, 341, 341, 342, 344, 351, 373, 375, 384, 399, 400, 410, 412, 420, 421, 428, 429, 437, 439, 455, 458, 465, 472, 485, 491, 493, 498, 529, 532, 538, 553, 561, 571, 578, 586, 616, 622, 623, 633, 651, 668, 683, 685]}, "(ζ, ζ, ζ)": {"ζ = 0": [0, 0, 0, 69, 69, 69, 72, 102, 102, 102, 108, 108, 116, 116, 116, 147, 147, 147, 169, 169, 169, 199, 199, 199, 208, 208, 208, 220, 220, 225, 236, 236, 236, 274, 278, 278, 278, 320, 320, 320, 332, 332, 332, 346, 346, 372, 372, 372, 383, 383, 383, 415, 415, 415, 424, 427, 427, 449, 449, 449, 478, 478, 478, 493, 493, 493, 525, 525, 556, 556, 556, 570, 573, 573, 573, 586, 586, 586, 606, 665, 665, 668, 668, 668], "ζ = 1/2*": [-180, -180, -180, 62, 62, 62, 70, 74, 78, 88, 88, 88, 110, 110, 110, 118, 147, 150, 150, 150, 157, 176, 176, 176, 192, 192, 192, 204, 210, 222, 230, 230, 230, 290, 290, 290, 306, 306, 306, 326, 326, 326, 329, 343, 348, 348, 348, 350, 386, 386, 386, 398, 413, 413, 413, 418, 419, 431, 431, 431, 449, 449, 449, 479, 479, 479, 498, 498, 498, 518, 522, 560, 560, 560, 560, 609, 622, 629, 632, 632, 632, 681, 681, 681], "ζ = 1": [59, 59, 59, 77, 85, 85, 85, 89, 89, 89, 102, 102, 108, 108, 108, 146, 146, 146, 173, 173, 173, 197, 197, 197, 204, 204, 208, 208, 208, 244, 244, 244, 248, 292, 292, 292, 301, 301, 315, 315, 315, 333, 333, 333, 354, 354, 354, 370, 397, 397, 397, 415, 415, 418, 418, 418, 441, 441, 441, 459, 479, 479, 479, 484, 484, 484, 521, 521, 548, 565, 565, 565, 576, 576, 576, 586, 586, 586, 631, 631, 670, 670, 670, 682]}}, "density_of_states": {"bin_width_cm-1": 40, "percent_of_modes": [0, 6, 9, 5, 7, 9, 2, 7, 9, 5, 9, 6, 6, 4, 5, 5, 3, 2], "percent_imaginary": 2.3}, "mean_frequency_cm-1": null, "zero_point_energy_meV_per_atom": null, "vibrational_entropy_J_per_K_mol_atoms": null, "isochoric_heat_capacity_J_per_K_mol_atoms": null}, "ground_state": {"method": "r²SCAN", "program": "our DFT code", "energy_above_hull_meV_per_atom": 0, "magnetic_order": "antiferromagnetic"}, "notes_on_the_results": {"notes": ["The imaginary modes weren't calculated again with more k-points, although too few can make one where the bands are steep.", "There are imaginary modes at 1 of the 3 wavevectors that were calculated. The lowest calculated mode is 177i cm⁻¹ at N. It has 73% of its kinetic energy on Ru and 25% on O. O moves furthest. So in r²SCAN the crystal would distort at 0 K, but that functional can invent such a mode in a magnetic metal. In our test it gave a stable ferromagnet (hcp Co) a mode of about 250i cm⁻¹ in two codes, where PBEsol has a real one at 266 cm⁻¹.", "The sums over the modes don't count as values, since they need every mode to be real. With every imaginary mode, which is 2.3% of all, taken as a real one of the same size, the sums over the zone give a mean frequency of 334 cm⁻¹, a zero-point energy of 62.1 meV per atom, and at 298 K an entropy of 21.2 and a heat capacity of 19.6 J/(K·mol of atoms). The lowest gap in the spectrum runs from 248 to 270 cm⁻¹.", "It's calculated as a metal, without LO–TO splitting, so if the real crystal has a gap, the top of each band of modes may be too low.", "The forces are those of its calculated antiferromagnetic order at 0 K.", "The remaining notes are on the crystal's structure and ground state.", "The ground state leaves out spin–orbit coupling, which is strong on Ru, and can change or remove the moments, and with them the order and any gap."]}, "run_times": {"this_property": ["Our DFT code, r²SCAN single point, 68 runs (spin-polarised): from 81 s (56 atoms, 4×4×4 k-mesh) to 11 min (112 atoms, 32 k-points) on 16 vCPUs (AMD EPYC), summing to 6.9 h.", "phonopy, phonon spectrum and thermal properties from given force constants (28 atoms): 2 s on 4 vCPUs (Intel Xeon).", "phonopy, phonon density of states from given force constants (28 atoms): 1 s on 4 vCPUs (Intel Xeon).", "phonopy, phonon dispersion from given force constants (28 atoms): 2 s on 4 vCPUs (Intel Xeon).", "Together these used 110 vCPU-hours."]}}